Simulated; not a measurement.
{"material": "P2₁/c NdSe₂(100) on P4mm BaTiO₃(100)", "family": "junctions of semiconductors and insulators", "design": {"substrate": "BaTiO3", "film": "NdSe2", "fit": 1}, "method": "One abrupt interface between two stoichiometric slabs in vacuum, at 0 K, with the film strained to the substrate. Indices are on the axes of each space group's standard setting. Each crystal was relaxed beforehand in r²SCAN+rVV10 in VASP. The learned potential PET-MAD ranked its faces and endings, and with D3 chose the arrangement, and but for magnetic metals and some other magnets set the film's thinning and inner displacements and each slab's far face, which DFT holds as they are. r²SCAN+rVV10 in our DFT code (PAW, 480 eV, dipole correction) relaxed up to 6 Å on each side of the interface, and the same atoms of each slab alone, for up to three pairs of endings. The values are those of the pair with the highest work of separation less the cost of its two cuts, which is the potential's less what the bare slabs gain in DFT. Band edges are those of the unstrained bulk crystals in HSE06, plus any spin–orbit shift from r²SCAN in VASP, lined up by the atoms' potentials in each slab's middle, and followed to the interface along any field there.", "check_against_measurements": {"summary": "The valence offsets were compared with published measurements on 103 pairs, whatever face was measured, and the conduction offsets on 40, many of them derived from measured gaps. They were 0.91 and 0.93 eV off (root mean square). Half of the valence offsets were within 0.38 eV, but 19 missed by over 1 eV, and the worst by 3.9 eV. Sorted afterwards, those with a face that is said to be made neutral by a partly filled plane, or with a warning of a field, did no better than predicting no change, and those with a gap of over 6 eV were about 1.2 eV off. The work and the dipole are unchecked. About a fifth of the library was added after this comparison: most of its magnets, ordered alloys and semimetals, every crystal of over 24 atoms, and those with Pr, Nd or a noble gas.", "properties": {"valence offset": {"bar": "missed, with a mean error in a change of 0.92 eV, against a bar of 0.35 and 1.76 for predicting no change", "least_change_taken_as_resolved": "0.95 eV"}, "conduction offset": {"bar": "missed, with a mean error in a change of 0.70 eV, against a bar of 0.35 and 1.42 for predicting no change", "least_change_taken_as_resolved": "0.95 eV"}}}, "warnings": ["The 4f electrons of Nd are held in the core, as for a trivalent atom, by pslibrary's PAW files with an added f projector that was set by agreement with VASP.", "In real NdSe₂, 4f levels can lie inside this gap, which may then be narrower, and neither code has them.", "Nothing tests how far the two crystals would react in time, or whether this interface could be grown. Other faces, endings or oxygen contents can give very different values."], "caution": "Some of these results are doubtful; see the notes after them.", "substrate": {"formula": "BaTiO3", "space_group": "P4mm", "lattice_lengths_A": [3.976, 3.976, 4.038], "face": "(100)", "cells_in_the_ending": 1, "outer_planes_before_relaxing": "TiO₂, BaO at 2.0 Å", "on_the_relaxed_bare_face": "each element's outermost atom lies at a depth of 0.0 Å for O, 0.1 Å for Ti and 1.9 Å for Ba", "hse06_gap_eV": 3.28, "r2scan_rvv10_gap_without_spin_orbit_coupling_eV": 2.21, "spin_orbit_coupling_included": true, "bare_ionisation_energy_eV": 7.45, "bare_electron_affinity_eV": 4.16}, "film": {"formula": "NdSe2", "space_group": "P2_1/c", "lattice_lengths_A": [8.487, 4.184, 8.402], "face": "(100)", "cells_in_the_ending": 1, "outer_planes_before_relaxing": "Se₂, Nd₂ at 0.8 Å", "on_the_relaxed_bare_face": "each element's outermost atom lies at a depth of 0.0 Å for Se and 1.0 Å for Nd", "note": "The lattice lengths are the unstrained crystal's, and the bare levels the strained film's.", "hse06_gap_eV": 0.44, "r2scan_rvv10_gap_without_spin_orbit_coupling_eV": 0.17, "spin_orbit_coupling_included": true, "bare_ionisation_energy_eV": 5.34, "bare_electron_affinity_eV": 4.89}, "fit": "1 cell of NdSe₂(100) on 2 of BaTiO₃(100), with [010] along [010], in 32.1 Å² and 86 atoms; the film is strained by −3.9% and −5.0% in the plane and +3.7% along its normal", "values": {"valence_offset_eV": 1.3, "conduction_offset_eV": -1.54, "work_of_separation_J_per_m2": 0.79, "shortest_distance_across_A": 2.76, "interface_dipole_eV": -0.81, "alignment": "straddling (type I), with the lower conduction edge in NdSe₂ and the higher valence edge in NdSe₂"}, "standard_errors": {}, "definitions": {"valence_offset_eV": "The film's valence edge less the substrate's.", "conduction_offset_eV": "The film's conduction edge less the substrate's.", "work_of_separation_J_per_m2": "The energy to part the interface into two relaxed slabs, with the film still strained.", "shortest_distance_across_A": "The shortest distance between an atom of the substrate and one of the film.", "interface_dipole_eV": "How far joining raises the film's levels against the substrate's, from where a common vacuum level puts them."}, "search": ["the learned potential PET-MAD, with D3's dispersion, relaxed 32 placings of 2 pairs of endings, and has a work of separation of 0.93 J/m² for this one", "BaTiO₃ ends, before relaxing and in one cell of its face, in TiO₂, BaO at 2.0 Å", "NdSe₂ ends, before relaxing and in one cell of its face, in Se₂, Nd₂ at 0.8 Å", "the potential has no spin, and was given La in place of Nd"], "other_endings": ["in the same DFT with BaTiO₃ ending in BaO, TiO₂ at 2.0 Å, which ranks 0.29 J/m² behind: valence offset −0.23 eV, conduction offset −3.07 eV, dipole +1.28 eV and work of separation 0.49 J/m², with a bare ionisation energy of 3.84 eV for BaTiO₃ and Se–Ba nearest across (its joined cell's furthest atom, of Ba, moved 0.09 Å; less sure, for a field in a slab, charge in r²SCAN's own bands and states deep in a bare slab's gap)"], "bonding": "shortest distance across 2.76 Å (Se–Ti, the film's atom first); contacts within 1.17 times their covalent radii and 0.7 Å of both atoms' shortest: Se–Ti 6.2 per nm² at 2.76 Å", "structure": {"cell_A": [[3.976, 0.0, 0.0], [0.0, 8.076, 0.0], [0.0, 0.0, 60.48]], "symbols": "Ba O Ti O O Ba O Ti O O Ba O Ti O O Ba O Ti O O Ba O Ti O O Ba O Ti O O Ba O Ti O O Ba O Ti O O Ba O Ti O O Ba O Ti O O Se Se Nd Nd Se Se Se Se Nd Nd Se Se Se Se Nd Nd Se Se Se Se Nd Nd Se Se Se Se Nd Nd Se Se Se Se Nd Nd Se Se", "substrate_atoms": 50, "positions_from_the_learned_potential_A": [[0.01, 0.02, 7.88], [1.98, 1.97, 7.83], [2.0, 2.07, 9.72], [1.99, 3.97, 9.73], [3.97, 1.98, 9.74], [0.0, 0.01, 11.78], [1.99, 1.97, 11.77], [1.99, 2.09, 13.74], [1.99, 3.95, 13.74], [0.0, 1.97, 13.74], [0.0, 0.01, 15.73], [1.99, 1.97, 15.73], [1.99, 2.09, 17.72], [1.99, 3.95, 17.72], [0.0, 1.97, 17.72], [0.0, 0.01, 19.71], [1.99, 1.97, 19.71], [1.92, 2.1, 21.69], [2.01, 3.94, 21.69], [0.05, 1.97, 21.69], [3.95, 0.02, 23.74], [2.01, 1.97, 23.67], [1.89, 2.11, 25.59], [2.02, 3.91, 25.66], [0.09, 1.95, 25.67], [0.01, 4.06, 7.88], [1.98, 6.01, 7.83], [2.0, 6.11, 9.72], [1.99, 8.01, 9.73], [3.97, 6.02, 9.74], [0.0, 4.05, 11.78], [1.99, 6.01, 11.77], [1.99, 6.13, 13.74], [1.99, 7.99, 13.74], [0.0, 6.01, 13.74], [0.0, 4.05, 15.73], [1.99, 6.01, 15.73], [1.99, 6.13, 17.72], [1.99, 7.99, 17.72], [0.0, 6.01, 17.72], [0.0, 4.05, 19.71], [1.99, 6.01, 19.71], [1.91, 6.14, 21.69], [2.0, 7.98, 21.69], [0.05, 6.0, 21.69], [3.95, 4.06, 23.74], [2.01, 6.0, 23.67], [1.89, 6.15, 25.59], [2.02, 7.95, 25.66], [0.08, 5.99, 25.67], [0.17, 3.86, 52.65], [0.13, 7.9, 52.65], [2.21, 1.85, 51.65], [2.07, 5.88, 51.65], [0.35, 1.8, 49.24], [3.92, 5.83, 49.24], [1.92, 7.92, 49.24], [2.35, 3.88, 49.24], [0.07, 7.87, 46.81], [0.23, 3.83, 46.81], [2.12, 5.86, 45.91], [2.15, 1.82, 45.91], [0.16, 3.86, 43.69], [0.14, 7.9, 43.69], [2.21, 1.85, 42.79], [2.06, 5.89, 42.78], [0.37, 1.81, 40.41], [3.9, 5.84, 40.41], [1.91, 7.93, 40.39], [2.36, 3.89, 40.39], [0.07, 7.88, 38.01], [0.23, 3.85, 38.01], [2.12, 5.87, 37.11], [2.15, 1.84, 37.11], [0.16, 3.88, 34.89], [0.14, 7.92, 34.89], [2.21, 1.87, 33.99], [2.06, 5.91, 33.99], [0.37, 1.82, 31.56], [3.9, 5.85, 31.56], [1.94, 7.94, 31.56], [2.33, 3.9, 31.55], [0.1, 7.89, 29.17], [0.19, 3.85, 29.16], [2.13, 5.88, 28.32], [2.15, 1.83, 28.32]], "relaxed_positions_A": [[0.01, 0.02, 7.88], [1.98, 1.97, 7.83], [2.0, 2.07, 9.72], [1.99, 3.97, 9.73], [3.97, 1.98, 9.74], [0.0, 0.01, 11.78], [1.99, 1.97, 11.77], [1.99, 2.09, 13.74], [1.99, 3.95, 13.74], [0.0, 1.97, 13.74], [0.0, 0.01, 15.73], [1.99, 1.97, 15.73], [1.99, 2.09, 17.72], [1.99, 3.95, 17.72], [0.0, 1.97, 17.72], [0.0, 0.01, 19.71], [1.99, 1.97, 19.71], [1.93, 2.1, 21.68], [2.0, 3.94, 21.69], [0.04, 1.97, 21.69], [3.95, 0.01, 23.74], [2.02, 1.96, 23.68], [1.9, 2.11, 25.59], [2.02, 3.91, 25.68], [0.08, 1.95, 25.68], [0.01, 4.06, 7.88], [1.98, 6.01, 7.83], [2.0, 6.11, 9.72], [1.99, 8.01, 9.73], [3.97, 6.02, 9.74], [0.0, 4.05, 11.78], [1.99, 6.01, 11.77], [1.99, 6.13, 13.74], [1.99, 7.99, 13.74], [0.0, 6.01, 13.74], [0.0, 4.05, 15.73], [1.99, 6.01, 15.73], [1.99, 6.13, 17.72], [1.99, 7.99, 17.72], [0.0, 6.01, 17.72], [0.0, 4.05, 19.71], [1.99, 6.01, 19.71], [1.93, 6.14, 21.68], [2.0, 7.98, 21.69], [0.04, 6.01, 21.69], [3.95, 4.05, 23.75], [2.02, 6.0, 23.68], [1.9, 6.15, 25.59], [2.02, 7.94, 25.68], [0.08, 5.99, 25.68], [0.16, 3.85, 52.5], [0.12, 7.89, 52.5], [2.19, 1.84, 51.5], [2.05, 5.88, 51.5], [0.34, 1.79, 49.1], [3.91, 5.82, 49.09], [1.91, 7.91, 49.09], [2.34, 3.87, 49.09], [0.06, 7.86, 46.66], [0.22, 3.82, 46.66], [2.11, 5.85, 45.76], [2.14, 1.81, 45.76], [0.15, 3.85, 43.54], [0.13, 7.89, 43.54], [2.2, 1.84, 42.64], [2.05, 5.88, 42.63], [0.36, 1.8, 40.26], [3.89, 5.83, 40.26], [1.9, 7.92, 40.24], [2.35, 3.88, 40.24], [0.06, 7.88, 37.86], [0.22, 3.84, 37.86], [2.11, 5.87, 36.96], [2.14, 1.83, 36.96], [0.15, 3.87, 34.74], [0.13, 7.91, 34.74], [2.2, 1.86, 33.84], [2.05, 5.9, 33.84], [0.36, 1.81, 31.5], [3.89, 5.84, 31.5], [1.89, 7.94, 31.48], [2.36, 3.9, 31.48], [0.08, 7.88, 29.14], [0.2, 3.84, 29.14], [2.11, 5.87, 28.32], [2.14, 1.83, 28.32]], "largest_force_eV_per_A": 0.019}, "notes_on_the_results": {"warnings": ["In the slab of NdSe₂, the elements' potentials have shifted from the bulk's by amounts that differ by 0.38 eV, and their mean places its edges.", "Alone, the slab of NdSe₂ has states deep in its gap, as a face that isn't fully reconstructed does. Its bare levels, the dipole and the work may therefore be far from a real surface's, and so may the line-up where the crystals hardly bond.", "The joined cell has next to no gap in r²SCAN, so the offsets depend on how the states there are filled."]}, "run_times": ["structure search with the learned potential PET-MAD and D3 (86 atoms): 211 s on 16 vCPUs (AMD EPYC).", "r²SCAN+rVV10 potentials and edges of a bulk crystal in our DFT code, 2 runs (5 to 12 atoms): 7 to 17 s each on 16 vCPUs (AMD EPYC, Intel Xeon).", "HSE06 band edges of a bulk crystal in our DFT code (5 atoms): 14 s on 16 vCPUs (Intel Xeon).", "HSE06 band edges of a bulk crystal in our DFT code (12 atoms): 132 s on 16 vCPUs (Intel Xeon).", "r²SCAN+rVV10 relaxation of a slab in our DFT code, 5 runs (36 to 86 atoms): 36 to 338 s each on 16 vCPUs (Intel Xeon).", "r²SCAN+rVV10 single point of a slab in our DFT code, 5 runs (36 to 86 atoms): 55 to 371 s each on 16 vCPUs (Intel Xeon)."]}